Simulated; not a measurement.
{"series": "O replaced by 2 F, on α-cristobalite SiO₂(101) with 4.9 F per nm²", "what_changes": "the coverage", "about": "These values are gathered from the members' own records, and the series may have further members that aren't given here. A pair of members is compared in the methods that have both. The methods disagree on it if two put it in opposite orders, each by more than any stated margin, and it's otherwise too close to tell if one is within that margin. Signs are counted likewise. A percentage is null where the mean size is within the margin. Agreement between methods doesn't show that they're right.", "quantities": [{"quantity": "the mean energy of O(surface) + 2 HF(g) → 2 F(surface) + H₂O(g), in eV", "methods_and_checks": ["r²SCAN+rVV10, on the lowest structures that a search on learned potentials and DFT's relaxations found. A mean or a change counts from the starting surface. RPBE, rev-vdW-DF2 and HSE06 are single points on the r²SCAN+rVV10 structures and lattice, and of those only rev-vdW-DF2 has dispersion. The cell keeps the untreated lattice, so a modified layer can be strained. Energies have no zero-point, thermal or spin–orbit terms, and none is a barrier. These values haven't been checked against measurements."], "members": [{"member": "0.6 per nm², or 1/4 for each (1×1) cell of the unreconstructed face", "note": "Back bonds broken in the cell, besides those of the atoms that were exchanged: 0. Added atoms that lie beneath a neighbour: 0. Added atoms that lie within the surface, under atoms that they aren't bonded to: 1. Atoms other than H, N, O, S and halogens that lie over 1.2 Å from the starting places that they best match: 1 Si (up to 1.2 Å).", "r²SCAN+rVV10": -0.83, "RPBE": -0.63, "rev-vdW-DF2": -0.71, "HSE06": -0.66}, {"member": "1.2 per nm², or 1/2 for each (1×1) cell of the unreconstructed face", "note": "Back bonds broken in the cell, besides those of the atoms that were exchanged: 0. Added atoms that lie beneath a neighbour: 0. Added atoms that lie within the surface, under atoms that they aren't bonded to: 2. Atoms other than H, N, O, S and halogens that lie over 1.2 Å from the starting places that they best match: 1 Si (up to 1.3 Å).", "r²SCAN+rVV10": -0.87, "RPBE": -0.67, "rev-vdW-DF2": -0.75, "HSE06": -0.7}, {"member": "1.8 per nm², or 3/4 for each (1×1) cell of the unreconstructed face", "note": "Back bonds broken in the cell, besides those of the atoms that were exchanged: 0. Added atoms that lie beneath a neighbour: 0. Added atoms that lie within the surface, under atoms that they aren't bonded to: 3. Atoms other than H, N, O, S and halogens that lie over 1.2 Å from the starting places that they best match: 2 Si (up to 1.4 Å).", "r²SCAN+rVV10": -0.88, "RPBE": -0.69, "rev-vdW-DF2": -0.76, "HSE06": -0.71}, {"member": "2.5 per nm², or 1 for each (1×1) cell of the unreconstructed face", "note": "Back bonds broken in the cell, besides those of the atoms that were exchanged: 0. Added atoms that lie beneath a neighbour: 0. Added atoms that lie within the surface, under atoms that they aren't bonded to: 4. Atoms other than H, N, O, S and halogens that lie over 1.2 Å from the starting places that they best match: 4 Si (up to 1.3 Å).", "r²SCAN+rVV10": -0.9, "RPBE": -0.71, "rev-vdW-DF2": -0.78, "HSE06": -0.74}, {"member": "3.7 per nm², or 3/2 for each (1×1) cell of the unreconstructed face", "note": "Back bonds broken in the cell, besides those of the atoms that were exchanged: 0. Added atoms that lie beneath a neighbour: 0. Added atoms that lie within the surface, under atoms that they aren't bonded to: 4. Atoms other than H, N, O, S and halogens that lie over 1.2 Å from the starting places that they best match: 4 Si (up to 2.1 Å).", "r²SCAN+rVV10": -0.85, "RPBE": -0.63, "rev-vdW-DF2": -0.72, "HSE06": -0.67}], "agreement": {"margin": 0.03, "all methods": {"on_each_member's_sign": {"agree": 5, "disagree": 0}, "on_each_pair's_order": {"agree": 4, "disagree": 0, "too_close_to_tell": 6}}, "RPBE against r²SCAN+rVV10": {"on_each_member's_sign": {"agree": 5, "disagree": 0}, "on_each_pair's_order": {"agree": 4, "disagree": 0, "too_close_to_tell": 6}, "mean_difference": 0.2, "mean_absolute_difference_as_percent_of_the_mean_size": 23.1, "mean_absolute_difference_in_changes_between_members_as_percent_of_their_mean_size": 41.2}, "rev-vdW-DF2 against r²SCAN+rVV10": {"on_each_member's_sign": {"agree": 5, "disagree": 0}, "on_each_pair's_order": {"agree": 4, "disagree": 0, "too_close_to_tell": 6}, "mean_difference": 0.122, "mean_absolute_difference_as_percent_of_the_mean_size": 14.1, "mean_absolute_difference_in_changes_between_members_as_percent_of_their_mean_size": 11.8}, "HSE06 against r²SCAN+rVV10": {"on_each_member's_sign": {"agree": 5, "disagree": 0}, "on_each_pair's_order": {"agree": 4, "disagree": 0, "too_close_to_tell": 6}, "mean_difference": 0.17, "mean_absolute_difference_as_percent_of_the_mean_size": 19.6, "mean_absolute_difference_in_changes_between_members_as_percent_of_their_mean_size": 23.5}}}, {"quantity": "the rise of the vacuum level over the slab's inside, in eV", "methods_and_checks": ["r²SCAN+rVV10, on the lowest structures that a search on learned potentials and DFT's relaxations found. A mean or a change counts from the starting surface. RPBE, rev-vdW-DF2 and HSE06 are single points on the r²SCAN+rVV10 structures and lattice, and of those only rev-vdW-DF2 has dispersion. The cell keeps the untreated lattice, so a modified layer can be strained. Energies have no zero-point, thermal or spin–orbit terms, and none is a barrier. These values haven't been checked against measurements. A rebuilt layer's shift of levels depends on the structure that its search ended in, which all the methods share. In 76 such layers a second search moved it by a mean 22% (0.24 eV) in r²SCAN+rVV10, and by up to 2 eV, with a change of sign. It moved 78 plain overlayers' shifts by a mean 4%, and seven of those by 0.05 to 0.5 eV."], "members": [{"member": "0.6 per nm², or 1/4 for each (1×1) cell of the unreconstructed face", "r²SCAN+rVV10": 0.04, "RPBE": 0.04, "rev-vdW-DF2": 0.03, "HSE06": 0.04}, {"member": "1.2 per nm², or 1/2 for each (1×1) cell of the unreconstructed face", "r²SCAN+rVV10": 0.06, "RPBE": 0.06, "rev-vdW-DF2": 0.06, "HSE06": 0.06}, {"member": "1.8 per nm², or 3/4 for each (1×1) cell of the unreconstructed face", "r²SCAN+rVV10": 0.09, "RPBE": 0.09, "rev-vdW-DF2": 0.08, "HSE06": 0.09}, {"member": "2.5 per nm², or 1 for each (1×1) cell of the unreconstructed face", "r²SCAN+rVV10": 0.08, "RPBE": 0.08, "rev-vdW-DF2": 0.08, "HSE06": 0.09}, {"member": "3.7 per nm², or 3/2 for each (1×1) cell of the unreconstructed face", "r²SCAN+rVV10": 0.13, "RPBE": 0.12, "rev-vdW-DF2": 0.12, "HSE06": 0.13}], "agreement": {"margin": 0.03, "all methods": {"on_each_member's_sign": {"agree": 4, "disagree": 0, "too_close_to_tell": 1}, "on_each_pair's_order": {"agree": 5, "disagree": 0, "too_close_to_tell": 5}}, "RPBE against r²SCAN+rVV10": {"on_each_member's_sign": {"agree": 5, "disagree": 0}, "on_each_pair's_order": {"agree": 5, "disagree": 0, "too_close_to_tell": 5}, "mean_difference": -0.002, "mean_absolute_difference_as_percent_of_the_mean_size": 2.5, "mean_absolute_difference_in_changes_between_members_as_percent_of_their_mean_size": 9.5}, "rev-vdW-DF2 against r²SCAN+rVV10": {"on_each_member's_sign": {"agree": 4, "disagree": 0, "too_close_to_tell": 1}, "on_each_pair's_order": {"agree": 6, "disagree": 0, "too_close_to_tell": 4}, "mean_difference": -0.006, "mean_absolute_difference_as_percent_of_the_mean_size": 7.5, "mean_absolute_difference_in_changes_between_members_as_percent_of_their_mean_size": 14.3}, "HSE06 against r²SCAN+rVV10": {"on_each_member's_sign": {"agree": 5, "disagree": 0}, "on_each_pair's_order": {"agree": 6, "disagree": 0, "too_close_to_tell": 4}, "mean_difference": 0.002, "mean_absolute_difference_as_percent_of_the_mean_size": 2.5, "mean_absolute_difference_in_changes_between_members_as_percent_of_their_mean_size": 9.5}}}, {"quantity": "the energy to take off SiF₄(g), in eV", "methods_and_checks": ["r²SCAN+rVV10. Each value is one local removal from the lowest structure that a search found, with ligands from within 5 Å. What stays behind was only relaxed, so a value is an upper bound, and can jump by several eV between members with the atom that was within reach and how well its hole heals. All the methods share those structures, so their agreement doesn't make such a jump a trend in etching. None has been checked against a measurement. RPBE, rev-vdW-DF2 and HSE06 are single points on the r²SCAN+rVV10 structures and lattice, and of those only rev-vdW-DF2 has dispersion. The cell keeps the untreated lattice, so a modified layer can be strained. Energies have no zero-point, thermal or spin–orbit terms, and none is a barrier."], "members": [{"member": "0.6 per nm², or 1/4 for each (1×1) cell of the unreconstructed face", "note": "Bonds cut: 2 Si–O and 2 Si–F. It had 2 of its 4 ligands, and took 2 from other atoms.", "r²SCAN+rVV10": 5.17, "RPBE": 3.82, "rev-vdW-DF2": 4.64, "HSE06": 4.59}, {"member": "1.2 per nm², or 1/2 for each (1×1) cell of the unreconstructed face", "note": "Bonds cut: 2 Si–O and 2 Si–F. It had 2 of its 4 ligands, and took 2 from other atoms.", "r²SCAN+rVV10": 2.33, "RPBE": 1.28, "rev-vdW-DF2": 1.99, "HSE06": 1.8}, {"member": "1.8 per nm², or 3/4 for each (1×1) cell of the unreconstructed face", "note": "Bonds cut: 2 Si–O and 2 Si–F. It had 2 of its 4 ligands, and took 2 from other atoms.", "r²SCAN+rVV10": 2.31, "RPBE": 1.31, "rev-vdW-DF2": 1.99, "HSE06": 1.78}, {"member": "2.5 per nm², or 1 for each (1×1) cell of the unreconstructed face", "note": "Bonds cut: 2 Si–F and 2 Si–O. It had 2 of its 4 ligands, and took 2 from other atoms.", "r²SCAN+rVV10": 6.33, "RPBE": 5.1, "rev-vdW-DF2": 5.79, "HSE06": 5.82}, {"member": "3.7 per nm², or 3/2 for each (1×1) cell of the unreconstructed face", "note": "Bonds cut: 1 Si–O and 1 Si–F. It had 3 of its 4 ligands, and took 1 from other atoms.", "r²SCAN+rVV10": 2.03, "RPBE": 0.99, "rev-vdW-DF2": 1.71, "HSE06": 1.45}], "agreement": {"margin": 0.03, "all methods": {"on_each_member's_sign": {"agree": 5, "disagree": 0}, "on_each_pair's_order": {"agree": 9, "disagree": 0, "too_close_to_tell": 1}}, "RPBE against r²SCAN+rVV10": {"on_each_member's_sign": {"agree": 5, "disagree": 0}, "on_each_pair's_order": {"agree": 9, "disagree": 0, "too_close_to_tell": 1}, "mean_difference": -1.13, "mean_absolute_difference_as_percent_of_the_mean_size": 31.2, "mean_absolute_difference_in_changes_between_members_as_percent_of_their_mean_size": 7.8}, "rev-vdW-DF2 against r²SCAN+rVV10": {"on_each_member's_sign": {"agree": 5, "disagree": 0}, "on_each_pair's_order": {"agree": 9, "disagree": 0, "too_close_to_tell": 1}, "mean_difference": -0.41, "mean_absolute_difference_as_percent_of_the_mean_size": 11.3, "mean_absolute_difference_in_changes_between_members_as_percent_of_their_mean_size": 5.7}, "HSE06 against r²SCAN+rVV10": {"on_each_member's_sign": {"agree": 5, "disagree": 0}, "on_each_pair's_order": {"agree": 9, "disagree": 0, "too_close_to_tell": 1}, "mean_difference": -0.546, "mean_absolute_difference_as_percent_of_the_mean_size": 15.0, "mean_absolute_difference_in_changes_between_members_as_percent_of_their_mean_size": 1.7}}}]}